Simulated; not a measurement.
{"material": "P6₃/mmc Ta₄AlC₃(0001) on P6₃/mmc BN(0001)", "family": "metals on semiconductors and insulators", "design": {"substrate": "BN", "film": "Ta4AlC3", "fit": 1}, "method": "One abrupt interface between two stoichiometric slabs in vacuum, at 0 K, with the film strained to the substrate. Indices are on the axes of each space group's standard setting. Each crystal was relaxed beforehand in r²SCAN+rVV10 in VASP. The learned potential PET-MAD ranked its faces and endings, and with D3 chose the arrangement, and but for magnetic metals and some other magnets set the film's thinning and inner displacements and each slab's far face, which DFT holds as they are. r²SCAN+rVV10 in our DFT code (PAW, 480 eV, dipole correction) relaxed up to 6 Å on each side of the interface, and the same atoms of each slab alone, for up to three pairs of endings. The values are those of the pair with the highest work of separation less the cost of its two cuts, which is the potential's less what the bare slabs gain in DFT. Band edges are those of the unstrained bulk crystals in HSE06, plus any spin–orbit shift from r²SCAN in VASP, lined up by the atoms' potentials in each slab's middle, and followed to the interface along any field there.", "check_against_measurements": {"summary": "The barriers were compared with published measurements on 249 pairs, whatever face was measured and with a pair's two barriers related by its measured gap, and were 0.45 eV off for electrons and 0.53 for holes (root mean square), with the largest misses on wide gaps. Their differences between two substrates under one metal beat predicting none, though for electrons only narrowly without the gaps of over 5 eV, but those between two metals on one substrate didn't: they were 0.44 eV off against 0.38, though 70% of those measured at 0.2 eV or more had the right sign. The works were compared with those of 62 pairs, mostly from liquid drops on ceramics or glass and then raised by 28% (the median by which the solid metals' calculated surface energies exceed their liquids' measured surface tensions), and were 0.76 J/m² too high on average, most of all on nitrides, SiC and diamond, and their differences were worse than predicting none (1.04 against 0.54 J/m²). The dipole is unchecked. Where two metals' barriers were calculated to differ by 0.65 eV or more, the measured difference was typically a third of that, so a ranking of metals is the calculation's, and may not hold in real contacts. The 25 electron barriers that were calculated at 0.6 eV or less, with 1.5 eV or more for holes, were 0.5 eV too low on average. About a fifth of the library was added after this comparison: most of its magnets, ordered alloys and semimetals, every crystal of over 24 atoms, and those with Pr, Nd or a noble gas. Eleven electron barriers with those metals, seven of them Cr's, were then 0.77 eV off, or 0.43 without Cr on BN, which was 2.2 eV too low. Three more were stopped unfinished.", "properties": {"electron barrier": {"bar": "missed, with an error in a change of substrate of 0.63 eV, against a bar of 0.40 and 1.31 for predicting no change", "least_change_taken_as_resolved": "0.65 eV"}, "hole barrier": {"bar": "missed, with an error in a change of substrate of 0.80 eV, against a bar of 0.40 and 1.71 for predicting no change", "least_change_taken_as_resolved": "0.8 eV"}}, "failed": {"a barrier's change between two metals on one substrate": "an error of 0.44 eV, against a bar of 0.40 and 0.38 for predicting no change", "work of separation": "an error in a change of 1.04 J/m², against a bar of 0.45 and 0.54 for predicting no change"}}, "known_limit": "Against measurements of liquid metals on crystals with a gap, this method's works of separation did worse than predicting no change. They are those of ideal, clean faces, and can be many times the measured ones, above all on diamond, SiC and nitrides.", "warnings": ["Nothing tests how far the two crystals would react in time, or whether this interface could be grown. Other faces, endings or oxygen contents can give very different values."], "substrate": {"formula": "BN", "space_group": "P6_3/mmc", "lattice_lengths_A": [2.502, 2.502, 6.471], "face": "(0001)", "cells_in_the_ending": 1, "outer_planes_before_relaxing": "BN, BN at 3.2 Å", "on_the_relaxed_bare_face": "each element's outermost atom lies at a depth of 0.0 Å for B and 0.0 Å for N", "hse06_gap_eV": 5.52, "r2scan_rvv10_gap_without_spin_orbit_coupling_eV": 4.72, "spin_orbit_coupling_included": false, "bare_ionisation_energy_eV": 6.59, "bare_electron_affinity_eV": 1.07}, "film": {"formula": "Ta4AlC3", "space_group": "P6_3/mmc", "lattice_lengths_A": [3.118, 3.118, 24.13], "face": "(0001)", "cells_in_the_ending": 1, "outer_planes_before_relaxing": "Ta, C at 1.2 Å, Ta at 2.5 Å", "on_the_relaxed_bare_face": "each element's outermost atom lies at a depth of 0.0 Å for Ta, 1.2 Å for C and 10.1 Å for Al", "note": "The lattice lengths are the unstrained crystal's, and the bare levels the strained film's.", "bare_work_function_eV": 4.96}, "fit": "9 cells of Ta₄AlC₃(0001) on 13 of BN(0001), with [1-210] along [7-5-20], in 70.5 Å² and 228 atoms; the film is strained by −3.6% and −3.6% in the plane and +3.3% along its normal", "values": {"electron_barrier_eV": 2.41, "hole_barrier_eV": 3.1, "work_of_separation_J_per_m2": 0.65, "shortest_distance_across_A": 2.24, "interface_dipole_eV": 1.48}, "standard_errors": {}, "definitions": {"electron_barrier_eV": "The substrate's conduction edge less the Fermi level.", "hole_barrier_eV": "The Fermi level less the substrate's valence edge.", "work_of_separation_J_per_m2": "The energy to part the interface into two relaxed slabs, with the film still strained.", "shortest_distance_across_A": "The shortest distance between an atom of the substrate and one of the film.", "interface_dipole_eV": "How far joining raises the film's levels against the substrate's, from where a common vacuum level puts them."}, "search": ["the learned potential PET-MAD, with D3's dispersion, relaxed 32 placings of 2 pairs of endings, and has a work of separation of 0.59 J/m² for this one", "BN ends, before relaxing and in one cell of its face, in BN, BN at 3.2 Å", "Ta₄AlC₃ ends, before relaxing and in one cell of its face, in Ta, C at 1.2 Å, Ta at 2.5 Å"], "other_endings": ["in the same DFT with Ta₄AlC₃ ending in Al, Ta at 2.2 Å, which ranks 0.32 J/m² behind: electron barrier 2.78 eV, hole barrier 2.74 eV, dipole +0.58 eV and work of separation 0.33 J/m², with a bare work function of 4.43 eV for Ta₄AlC₃ and Al–N nearest across (its joined cell's furthest atom, of N, moved 0.13 Å)"], "bonding": "shortest distance across 2.24 Å (Ta–N, the film's atom first); contacts within 1.17 times their covalent radii and 0.7 Å of both atoms' shortest: Ta–N 9.9 per nm² at 2.24–2.55 Å, Ta–B 17.0 per nm² at 2.59–2.92 Å", "structure": {"cell_A": [[-2.502, 8.668, 0.0], [-6.256, -6.501, 0.0], [0.0, 0.0, 43.2]], "symbols": "B N B N B N B N B N B N B N B N B N B N B N B N B N B N B N B N B N B N B N B N B N B N B N B N B N B N B N B N B N B N B N B N B N B N B N B N B N B N B N B N B N B N B N B N B N B N B N B N B N B N B N B N B N B N B N B N B N B N B N B N B N B N B N B N B N B N B N B N B N B N B N B N B N B N B N B N B N B N Al Ta C Ta C Ta C Ta Al Ta C Ta C Ta C Ta Al Ta C Ta C Ta C Ta Al Ta C Ta C Ta C Ta Al Ta C Ta C Ta C Ta Al Ta C Ta C Ta C Ta Al Ta C Ta C Ta C Ta Al Ta C Ta C Ta C Ta Al Ta C Ta C Ta C Ta", "substrate_atoms": 156, "positions_from_the_learned_potential_A": [[-4.99, -2.89, 6.96], [-3.74, -3.61, 6.96], [-3.76, -3.62, 10.28], [-5.01, -2.9, 10.28], [-5.0, -2.89, 13.65], [-3.75, -3.61, 13.65], [-3.75, -3.61, 16.89], [-5.0, -2.89, 16.89], [-5.01, -2.88, 20.24], [-3.76, -3.61, 20.23], [-3.74, -3.64, 23.58], [-4.96, -2.88, 23.72], [-6.24, -0.72, 6.96], [-4.99, -1.44, 6.96], [-5.01, -1.45, 10.28], [-6.27, -0.73, 10.28], [-6.26, -0.72, 13.65], [-5.0, -1.44, 13.65], [-5.0, -1.44, 16.89], [-6.26, -0.72, 16.89], [-6.26, -0.72, 20.23], [-5.01, -1.44, 20.23], [-5.01, -1.45, 23.42], [-6.27, -0.74, 23.35], [-7.49, 1.44, 6.96], [-6.24, 0.72, 6.96], [-6.27, 0.71, 10.28], [-7.52, 1.44, 10.28], [-7.51, 1.44, 13.65], [-6.26, 0.72, 13.65], [-6.26, 0.72, 16.89], [-7.51, 1.44, 16.89], [-7.51, 1.45, 20.24], [-6.26, 0.73, 20.23], [-6.3, 0.7, 23.43], [-7.57, 1.37, 23.73], [-3.74, -0.72, 6.96], [-2.49, -1.44, 6.96], [-2.51, -1.45, 10.28], [-3.76, -0.73, 10.28], [-3.75, -0.72, 13.65], [-2.5, -1.44, 13.65], [-2.5, -1.44, 16.89], [-3.75, -0.72, 16.89], [-3.76, -0.72, 20.22], [-2.51, -1.44, 20.22], [-2.55, -1.45, 23.41], [-3.78, -0.71, 23.24], [-4.99, 1.44, 6.96], [-3.74, 0.72, 6.96], [-3.76, 0.71, 10.28], [-5.01, 1.44, 10.28], [-5.0, 1.44, 13.65], [-3.75, 0.72, 13.65], [-3.75, 0.72, 16.89], [-5.0, 1.44, 16.89], [-5.01, 1.45, 20.22], [-3.76, 0.73, 20.23], [-3.8, 0.74, 23.39], [-5.06, 1.43, 23.26], [-6.24, 3.61, 6.96], [-4.99, 2.89, 6.96], [-5.01, 2.88, 10.28], [-6.27, 3.6, 10.28], [-6.26, 3.61, 13.65], [-5.0, 2.89, 13.65], [-5.0, 2.89, 16.89], [-6.26, 3.61, 16.89], [-6.26, 3.62, 20.24], [-5.01, 2.9, 20.21], [-5.03, 2.88, 23.4], [-6.25, 3.57, 23.72], [-2.49, 1.44, 6.96], [-1.23, 0.72, 6.96], [-1.26, 0.71, 10.28], [-2.51, 1.44, 10.28], [-2.5, 1.44, 13.65], [-1.25, 0.72, 13.65], [-1.25, 0.72, 16.89], [-2.5, 1.44, 16.89], [-2.5, 1.45, 20.24], [-1.25, 0.73, 20.27], [-1.34, 0.74, 24.06], [-2.59, 1.5, 23.71], [-3.74, 3.61, 6.96], [-2.49, 2.89, 6.96], [-2.51, 2.88, 10.28], [-3.76, 3.6, 10.28], [-3.75, 3.61, 13.65], [-2.5, 2.89, 13.65], [-2.5, 2.89, 16.89], [-3.75, 3.61, 16.89], [-3.76, 3.62, 20.2], [-2.5, 2.9, 20.23], [-2.54, 2.93, 23.56], [-3.78, 3.62, 23.21], [-4.99, 5.78, 6.96], [-3.74, 5.06, 6.96], [-3.76, 5.05, 10.28], [-5.01, 5.77, 10.28], [-5.0, 5.78, 13.65], [-3.75, 5.06, 13.65], [-3.75, 5.06, 16.89], [-5.0, 5.78, 16.89], [-5.01, 5.79, 20.2], [-3.76, 5.06, 20.18], [-3.78, 5.05, 23.17], [-5.03, 5.76, 23.24], [-6.24, -5.06, 6.96], [-7.49, 2.89, 6.96], [-7.52, 2.88, 10.28], [-6.27, -5.07, 10.28], [-6.26, -5.06, 13.65], [-7.51, 2.89, 13.65], [-7.51, 2.89, 16.89], [-6.26, -5.06, 16.89], [-6.26, -5.05, 20.28], [-7.51, 2.9, 20.27], [-7.53, 2.84, 24.07], [-6.29, -5.06, 23.94], [-1.23, 3.61, 6.96], [-6.24, -3.61, 6.96], [-6.27, -3.62, 10.28], [-1.26, 3.6, 10.28], [-1.25, 3.61, 13.65], [-6.26, -3.61, 13.65], [-6.26, -3.61, 16.89], [-1.25, 3.61, 16.89], [-1.25, 3.62, 20.24], [-6.26, -3.6, 20.27], [-6.25, -3.57, 24.07], [-1.27, 3.66, 23.73], [-2.49, 5.78, 6.96], [-7.49, -1.44, 6.96], [-7.52, -1.45, 10.28], [-2.51, 5.77, 10.28], [-2.5, 5.78, 13.65], [-7.51, -1.44, 13.65], [-7.51, -1.44, 16.89], [-2.5, 5.78, 16.89], [-2.51, 5.79, 20.21], [-7.51, -1.44, 20.22], [-7.54, -1.43, 23.44], [-2.55, 5.79, 23.23], [-1.23, -0.72, 6.96], [-2.49, 7.22, 6.96], [-2.51, 7.21, 10.28], [-1.26, -0.73, 10.28], [-1.25, -0.72, 13.65], [-2.5, 7.22, 13.65], [-2.5, 7.22, 16.89], [-1.25, -0.72, 16.89], [-1.25, -0.72, 20.24], [-2.51, 7.23, 20.23], [-2.57, 7.2, 23.58], [-1.34, -0.74, 23.73], [-6.72, -0.47, 36.24], [-7.14, -2.15, 34.0], [-2.13, 5.55, 32.73], [-6.72, -0.47, 31.41], [-7.13, -2.16, 30.07], [-2.12, 5.54, 28.71], [-6.72, -0.49, 27.35], [-7.21, -2.22, 26.11], [-3.38, 6.76, 36.24], [-3.8, 5.07, 34.0], [-2.55, -2.39, 32.73], [-3.38, 6.76, 31.41], [-3.8, 5.07, 30.06], [-2.54, -2.38, 28.71], [-3.33, 6.75, 27.38], [-3.8, 5.07, 26.23], [-3.8, -1.19, 36.24], [-4.22, -2.87, 34.0], [-5.47, -1.67, 32.73], [-3.8, -1.19, 31.41], [-4.21, -2.87, 30.06], [-5.47, -1.66, 28.71], [-3.78, -1.18, 27.35], [-4.33, -2.83, 26.11], [-7.55, 2.42, 36.24], [-7.97, 0.74, 34.0], [-0.46, -0.23, 32.73], [-7.55, 2.42, 31.41], [-7.97, 0.73, 30.06], [-0.45, -0.24, 28.7], [-7.52, 2.43, 27.42], [-7.88, 0.81, 26.12], [-1.71, 0.98, 36.24], [-2.13, -0.71, 34.0], [-3.38, 0.5, 32.73], [-1.71, 0.98, 31.41], [-2.13, -0.7, 30.07], [-3.39, 0.49, 28.71], [-1.72, 0.94, 27.42], [-2.04, -0.74, 26.12], [-4.63, 1.7, 36.24], [-5.05, 0.02, 34.0], [-6.3, 1.22, 32.73], [-4.63, 1.7, 31.41], [-5.05, 0.01, 30.08], [-6.29, 1.21, 28.71], [-4.65, 1.71, 27.35], [-5.05, 0.02, 26.18], [-5.88, -3.36, 36.24], [-6.3, -5.04, 34.0], [-1.3, 2.66, 32.73], [-5.88, -3.36, 31.41], [-6.3, -5.04, 30.06], [-1.31, 2.66, 28.7], [-5.91, -3.33, 27.42], [-6.3, -5.04, 26.17], [-2.55, 3.87, 36.24], [-2.97, 2.18, 34.0], [-4.22, 3.39, 32.73], [-2.55, 3.87, 31.41], [-2.97, 2.18, 30.06], [-4.23, 3.38, 28.7], [-2.58, 3.83, 27.37], [-2.95, 2.07, 26.12], [-5.46, 4.59, 36.24], [-5.89, 2.9, 34.0], [-4.63, -4.56, 32.73], [-5.47, 4.59, 31.41], [-5.89, 2.9, 30.06], [-4.63, -4.55, 28.7], [-5.49, 4.64, 27.38], [-5.91, 3.01, 26.12]], "relaxed_positions_A": [[-4.99, -2.89, 6.96], [-3.74, -3.61, 6.96], [-3.76, -3.62, 10.28], [-5.01, -2.9, 10.28], [-5.0, -2.89, 13.65], [-3.75, -3.61, 13.65], [-3.75, -3.61, 16.89], [-5.0, -2.89, 16.89], [-5.02, -2.89, 20.16], [-3.77, -3.61, 20.15], [-3.73, -3.63, 23.57], [-4.95, -2.87, 23.69], [-6.24, -0.72, 6.96], [-4.99, -1.44, 6.96], [-5.01, -1.45, 10.28], [-6.27, -0.73, 10.28], [-6.26, -0.72, 13.65], [-5.0, -1.44, 13.65], [-5.0, -1.44, 16.89], [-6.26, -0.72, 16.89], [-6.27, -0.72, 20.15], [-5.02, -1.44, 20.15], [-5.01, -1.44, 23.35], [-6.27, -0.73, 23.21], [-7.49, 1.44, 6.96], [-6.24, 0.72, 6.96], [-6.27, 0.71, 10.28], [-7.52, 1.44, 10.28], [-7.51, 1.44, 13.65], [-6.26, 0.72, 13.65], [-6.26, 0.72, 16.89], [-7.51, 1.44, 16.89], [-7.52, 1.45, 20.16], [-6.27, 0.73, 20.15], [-6.3, 0.71, 23.36], [-7.57, 1.37, 23.7], [-3.74, -0.72, 6.96], [-2.49, -1.44, 6.96], [-2.51, -1.45, 10.28], [-3.76, -0.73, 10.28], [-3.75, -0.72, 13.65], [-2.5, -1.44, 13.65], [-2.5, -1.44, 16.89], [-3.75, -0.72, 16.89], [-3.77, -0.72, 20.15], [-2.52, -1.44, 20.14], [-2.55, -1.45, 23.35], [-3.78, -0.69, 23.2], [-4.99, 1.44, 6.96], [-3.74, 0.72, 6.96], [-3.76, 0.71, 10.28], [-5.01, 1.44, 10.28], [-5.0, 1.44, 13.65], [-3.75, 0.72, 13.65], [-3.75, 0.72, 16.89], [-5.0, 1.44, 16.89], [-5.02, 1.45, 20.15], [-3.77, 0.73, 20.15], [-3.79, 0.75, 23.35], [-5.05, 1.44, 23.21], [-6.24, 3.61, 6.96], [-4.99, 2.89, 6.96], [-5.01, 2.88, 10.28], [-6.27, 3.6, 10.28], [-6.26, 3.61, 13.65], [-5.0, 2.89, 13.65], [-5.0, 2.89, 16.89], [-6.26, 3.61, 16.89], [-6.27, 3.61, 20.16], [-5.02, 2.89, 20.14], [-5.02, 2.88, 23.36], [-6.24, 3.56, 23.69], [-2.49, 1.44, 6.96], [-1.23, 0.72, 6.96], [-1.26, 0.71, 10.28], [-2.51, 1.44, 10.28], [-2.5, 1.44, 13.65], [-1.25, 0.72, 13.65], [-1.25, 0.72, 16.89], [-2.5, 1.44, 16.89], [-2.52, 1.45, 20.16], [-1.27, 0.73, 20.19], [-1.34, 0.74, 24.02], [-2.58, 1.51, 23.69], [-3.74, 3.61, 6.96], [-2.49, 2.89, 6.96], [-2.51, 2.88, 10.28], [-3.76, 3.6, 10.28], [-3.75, 3.61, 13.65], [-2.5, 2.89, 13.65], [-2.5, 2.89, 16.89], [-3.75, 3.61, 16.89], [-3.77, 3.61, 20.14], [-2.52, 2.89, 20.16], [-2.54, 2.96, 23.57], [-3.78, 3.63, 23.18], [-4.99, 5.78, 6.96], [-3.74, 5.06, 6.96], [-3.76, 5.05, 10.28], [-5.01, 5.77, 10.28], [-5.0, 5.78, 13.65], [-3.75, 5.06, 13.65], [-3.75, 5.06, 16.89], [-5.0, 5.78, 16.89], [-5.02, 5.78, 20.14], [-3.77, 5.06, 20.13], [-3.78, 5.06, 23.12], [-5.03, 5.77, 23.18], [-6.24, -5.06, 6.96], [-7.49, 2.89, 6.96], [-7.52, 2.88, 10.28], [-6.27, -5.07, 10.28], [-6.26, -5.06, 13.65], [-7.51, 2.89, 13.65], [-7.51, 2.89, 16.89], [-6.26, -5.06, 16.89], [-6.27, -5.05, 20.2], [-7.52, 2.89, 20.19], [-7.52, 2.84, 24.03], [-6.29, -5.05, 23.92], [-1.23, 3.61, 6.96], [-6.24, -3.61, 6.96], [-6.27, -3.62, 10.28], [-1.26, 3.6, 10.28], [-1.25, 3.61, 13.65], [-6.26, -3.61, 13.65], [-6.26, -3.61, 16.89], [-1.25, 3.61, 16.89], [-1.27, 3.61, 20.16], [-6.27, -3.61, 20.19], [-6.25, -3.56, 24.03], [-1.25, 3.68, 23.69], [-2.49, 5.78, 6.96], [-7.49, -1.44, 6.96], [-7.52, -1.45, 10.28], [-2.51, 5.77, 10.28], [-2.5, 5.78, 13.65], [-7.51, -1.44, 13.65], [-7.51, -1.44, 16.89], [-2.5, 5.78, 16.89], [-2.52, 5.78, 20.14], [-7.52, -1.44, 20.14], [-7.53, -1.42, 23.36], [-2.54, 5.79, 23.18], [-1.23, -0.72, 6.96], [-2.49, 7.22, 6.96], [-2.51, 7.21, 10.28], [-1.26, -0.73, 10.28], [-1.25, -0.72, 13.65], [-2.5, 7.22, 13.65], [-2.5, 7.22, 16.89], [-1.25, -0.72, 16.89], [-1.27, -0.72, 20.16], [-2.52, 7.23, 20.15], [-2.58, 7.19, 23.58], [-1.35, -0.73, 23.69], [-6.7, -0.48, 36.24], [-7.12, -2.16, 34.0], [-2.12, 5.55, 32.74], [-6.7, -0.47, 31.41], [-7.12, -2.17, 30.06], [-2.11, 5.55, 28.69], [-6.71, -0.49, 27.35], [-7.18, -2.23, 26.14], [-3.37, 6.75, 36.24], [-3.79, 5.07, 34.0], [-2.53, -2.4, 32.74], [-3.37, 6.75, 31.41], [-3.79, 5.06, 30.05], [-2.54, -2.39, 28.69], [-3.34, 6.75, 27.38], [-3.79, 5.06, 26.22], [-3.78, -1.2, 36.24], [-4.2, -2.88, 34.0], [-5.45, -1.68, 32.74], [-3.78, -1.2, 31.41], [-4.2, -2.88, 30.06], [-5.46, -1.66, 28.69], [-3.77, -1.2, 27.34], [-4.27, -2.85, 26.15], [-7.54, 2.41, 36.24], [-7.96, 0.73, 34.0], [-0.45, -0.23, 32.74], [-7.54, 2.42, 31.41], [-7.95, 0.72, 30.06], [-0.44, -0.25, 28.7], [-7.52, 2.42, 27.42], [-7.89, 0.77, 26.15], [-1.7, 0.97, 36.24], [-2.12, -0.71, 34.0], [-3.37, 0.49, 32.74], [-1.7, 0.97, 31.41], [-2.11, -0.72, 30.06], [-3.38, 0.47, 28.69], [-1.7, 0.95, 27.42], [-2.03, -0.73, 26.14], [-4.62, 1.69, 36.24], [-5.04, 0.01, 34.0], [-6.29, 1.21, 32.74], [-4.62, 1.69, 31.41], [-5.04, 0.01, 30.07], [-6.27, 1.2, 28.69], [-4.63, 1.7, 27.34], [-5.04, 0.01, 26.2], [-5.87, -3.36, 36.24], [-6.29, -5.05, 34.0], [-1.28, 2.66, 32.74], [-5.87, -3.36, 31.41], [-6.29, -5.05, 30.06], [-1.3, 2.66, 28.7], [-5.89, -3.36, 27.42], [-6.29, -5.05, 26.15], [-2.53, 3.86, 36.24], [-2.95, 2.18, 34.0], [-4.2, 3.38, 32.74], [-2.53, 3.86, 31.41], [-2.96, 2.17, 30.06], [-4.21, 3.36, 28.69], [-2.55, 3.83, 27.38], [-2.94, 2.1, 26.15], [-5.45, 4.58, 36.24], [-5.87, 2.9, 34.0], [-4.62, -4.57, 32.74], [-5.45, 4.58, 31.41], [-5.87, 2.9, 30.06], [-4.61, -4.56, 28.7], [-5.47, 4.61, 27.38], [-5.9, 2.98, 26.14]], "largest_force_eV_per_A": 0.032}, "run_times": ["structure search with the learned potential PET-MAD and D3 (228 atoms): 1,461 s on 16 vCPUs (AMD EPYC).", "r²SCAN+rVV10 potentials and edges of a bulk crystal in our DFT code (4 atoms): 3 s on 16 vCPUs (AMD EPYC).", "HSE06 band edges of a bulk crystal in our DFT code (4 atoms): 4 s on 16 vCPUs (AMD EPYC).", "r²SCAN+rVV10 relaxation of a slab in our DFT code, 5 runs (72 to 228 atoms): 33 to 653 s each on 16 vCPUs (AMD EPYC, Intel Xeon).", "r²SCAN+rVV10 single point of a slab in our DFT code, 5 runs (72 to 228 atoms): 22 to 328 s each on 16 vCPUs (AMD EPYC)."]}